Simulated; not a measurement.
{"formula": "La2Te4SO14", "space_group": "P-1", "property": "elastic stiffness", "method": {"name": "r²SCAN, from the stresses under strains of about 1% with the atoms relaxed, at 0 K", "program": "dft", "known_error": "In our tests of r²SCAN on semiconductors and insulators without moments, the bulk modulus was typically 6% from the measured one (167 crystals), and the shear modulus 4%, mostly too high (57)."}, "notes": ["The constants are the independent ones, in Voigt's notation, with x along a and y in the plane of a and b.", "The first three moduli are a polycrystal's, as Hill's means of Reuss's and Voigt's bounds, and they give the sound speeds and the Debye temperature. The hydrostatic bulk modulus is a single crystal's, in the limit of zero pressure. The minimum conductivity is Cahill's estimate of what vibrations alone would carry in the same solid fully disordered, at high temperature, and isn't the crystal's.", "An elastically stable crystal can still have unstable vibrations.", "The values leave out spin–orbit coupling.", "The remaining notes are on the crystal's structure and ground state.", "The gap in r²SCAN is typically 20 to 30% too narrow, by our tests."], "caution": "Some of these results are doubtful; see the notes after them.", "values": {"bulk_modulus_GPa": 42.3, "shear_modulus_GPa": 19.1, "young_modulus_GPa": 49.8, "poisson_ratio": 0.3, "elastically_stable": true, "elastic_constants_GPa": {"C11": 132, "C12": 23.5, "C13": 18.1, "C22": 57.1, "C23": 35.9, "C33": 60.7, "C44": 25.6, "C55": 14.5, "C66": 15.5, "C14": -2.7, "C15": 4.3, "C16": 5.2, "C24": 3.4, "C25": 1.4, "C26": -1.5, "C34": 9.7, "C35": 6.7, "C36": 5.1, "C45": -1.0, "C46": 4.4, "C56": -0.7}, "density_g_per_cm3": 5.26, "hydrostatic_bulk_modulus_GPa": 39.6, "bulk_modulus_bounds_GPa": [39.6, 44.9], "shear_modulus_bounds_GPa": [15.7, 22.6], "universal_anisotropy_index": 2.3, "bulk_over_shear_modulus": 2.21, "young_moduli_along_x_y_z_GPa": [117, 32.2, 31.6], "linear_compressibilities_along_x_y_z_per_TPa": [4.77, 8.3, 12.2], "longitudinal_sound_speed_km_per_s": 3.59, "transverse_sound_speed_km_per_s": 1.91, "mean_sound_speed_km_per_s": 2.13, "debye_temperature_K": 253, "minimum_lattice_thermal_conductivity_W_per_m_K": 0.66}, "structure": {"cell": {"a": 7.059, "b": 9.604, "c": 10.232, "alpha": 89.78, "beta": 72.3, "gamma": 86.13}, "sites": [["La", "2i", 0.1376, 0.205, 0.4166], ["La", "2i", 0.2804, 0.9616, 0.7168], ["Te", "2i", 0.1324, 0.2468, 0.0397], ["Te", "2i", 0.2465, 0.8869, 0.2171], ["Te", "2i", 0.4273, 0.6443, 0.8706], ["Te", "2i", 0.4481, 0.6944, 0.4503], ["S", "2i", 0.0286, 0.4554, 0.7271], ["O", "2i", 0.0079, 0.9147, 0.3625], ["O", "2i", 0.0811, 0.6408, 0.1698], ["O", "2i", 0.0806, 0.1219, 0.1872], ["O", "2i", 0.0828, 0.3949, 0.5861], ["O", "2i", 0.1017, 0.4139, 0.2686], ["O", "2i", 0.2005, 0.1139, 0.9017], ["O", "2i", 0.2138, 0.7844, 0.5624], ["O", "2i", 0.2156, 0.7806, 0.9088], ["O", "2i", 0.2143, 0.4891, 0.7552], ["O", "2i", 0.3804, 0.726, 0.2835], ["O", "2i", 0.378, 0.0117, 0.2928], ["O", "2i", 0.3973, 0.1553, 0.5499], ["O", "2i", 0.4211, 0.2467, 0.0445], ["O", "2i", 0.4705, 0.2961, 0.3097]], "relaxed_in": "r²SCAN", "starting_structure": "a guess, made by putting other elements into another crystal's structure, and relaxing or resizing it with learned potentials"}, "ground_state": {"method": "r²SCAN", "program": "dft", "energy_above_hull_meV_per_atom": 0, "magnetic_order": "none"}, "notes_on_the_results": {"notes": ["The crystal is so anisotropic that its polycrystal's shear modulus, and what follows from that, is only a rough guide."]}, "run_times": {"this_property": ["r²SCAN relaxation in a fixed cell for the elastic constants, 13 runs (42 atoms, 32 k-points): from 80 s (6 steps) to 2.9 min (9 steps) on 16 vCPUs (Intel Xeon), summing to 27 min."]}}